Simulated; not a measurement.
{"series": "Wet etching by OH⁻, with no further water molecules: Si–NH₂, with NH₂ or OH on the centre", "what_changes": "the number of OH groups on the centre", "about": "These values are gathered from the members' own records, and the series may have further members that aren't given here. A pair of members is compared in the methods that have both. The methods disagree on it if two put it in opposite orders, each by more than any stated margin, and it's otherwise too close to tell if one is within that margin. Signs are counted likewise. A percentage is null where the mean size is within the margin. Agreement between methods doesn't show that they're right.", "quantities": [{"quantity": "the free-energy barrier at 25 °C, in kJ/mol, as the largest rise from the separate reactants, their complex or an intermediate", "methods_and_checks": ["Each cluster is a free molecule, whose name gives the bond that breaks after a dash, or as atoms 1 and 2 of its SMILES, and one step's rate isn't a film's etch rate. The functionals' values are def2-TZVPD single points by PySCF 2.15.1, in SMD water unless another continuum is named, on B3LYP-D4's structures, which a learned potential proposed, and with B3LYP-D4's vibrations. Any CCSD(T) is Psi4 1.11's DLPNO, with MP2's correction to the basis limit and ωB97M-V's solvation. The separate reactants are the cluster alone, and the etchant with its waters, each at 1 mol/L but for water, which is pure. Every method's barrier is along the path whose top is the lowest found by ωB97M-V, though it may start from a minimum beside that path, and every method's highest free energy is on that same path, which needn't be the lowest by the other methods. These calculations missed their check against measurements. ωB97M-V's barriers are 13 kJ/mol (17%) off on average for molecules in water, and order 49 of 53 clearly different pairs rightly, but its differences are about as far off as the measured ones are large. Against films' etch rates it's 27 kJ/mol (30%) off for Si, Ge and their compounds, and 44 (54%) too low for metals' oxides. It orders only 24 of 35 clear pairs of films rightly, and wrongly makes nitride faster than silica in dilute HF, and Ge slower than Si in H₂O₂.", "The continuum alone hydrates a small ion too weakly, so with few waters the separate reactants lie too high, by tens of kJ/mol where there are none, and the levels above them are too low. The barrier can still be much higher, with so little water to carry a proton or hydrate the group that leaves.", "Water's own path also runs in such a bath, so a barrier above water's doesn't mean that this etchant slows the step."], "members": [{"member": "Si(NH₂)₃–NH₂", "note": "Associative.", "ωB97M-V": 78.5, "PBE0-D3(BJ)": 79.4, "r²SCAN-D4": 72.3, "LC-ωPBE-D3(BJ)": 90.3, "CCSD(T)": 76.5, "ωB97M-V in C-PCM": 50.2}, {"member": "Si(OH)₃–NH₂", "note": "Associative.", "ωB97M-V": 85.1, "PBE0-D3(BJ)": 88.7, "r²SCAN-D4": 83.6, "LC-ωPBE-D3(BJ)": 87.9, "CCSD(T)": 90.9, "ωB97M-V in C-PCM": 100.3}], "agreement": {"margin": 4.0, "all methods": {"on_each_member's_sign": {"agree": 2, "disagree": 0}, "on_each_pair's_order": {"agree": 0, "disagree": 0, "too_close_to_tell": 1}}, "PBE0-D3(BJ) against ωB97M-V": {"on_each_member's_sign": {"agree": 2, "disagree": 0}, "on_each_pair's_order": {"agree": 1, "disagree": 0}, "mean_difference": 2.25, "mean_absolute_difference_as_percent_of_the_mean_size": 2.8, "mean_absolute_difference_in_changes_between_members_as_percent_of_their_mean_size": 40.9}, "r²SCAN-D4 against ωB97M-V": {"on_each_member's_sign": {"agree": 2, "disagree": 0}, "on_each_pair's_order": {"agree": 1, "disagree": 0}, "mean_difference": -3.85, "mean_absolute_difference_as_percent_of_the_mean_size": 4.7, "mean_absolute_difference_in_changes_between_members_as_percent_of_their_mean_size": 71.2}, "LC-ωPBE-D3(BJ) against ωB97M-V": {"on_each_member's_sign": {"agree": 2, "disagree": 0}, "on_each_pair's_order": {"agree": 0, "disagree": 0, "too_close_to_tell": 1}, "mean_difference": 7.3, "mean_absolute_difference_as_percent_of_the_mean_size": 8.9, "mean_absolute_difference_in_changes_between_members_as_percent_of_their_mean_size": 136.4}, "CCSD(T) against ωB97M-V": {"on_each_member's_sign": {"agree": 2, "disagree": 0}, "on_each_pair's_order": {"agree": 1, "disagree": 0}, "mean_difference": 1.9, "mean_absolute_difference_as_percent_of_the_mean_size": 4.8, "mean_absolute_difference_in_changes_between_members_as_percent_of_their_mean_size": 118.2}, "ωB97M-V in C-PCM against ωB97M-V": {"on_each_member's_sign": {"agree": 2, "disagree": 0}, "on_each_pair's_order": {"agree": 1, "disagree": 0}, "mean_difference": -6.55, "mean_absolute_difference_as_percent_of_the_mean_size": 26.6, "mean_absolute_difference_in_changes_between_members_as_percent_of_their_mean_size": 659.1}}}, {"quantity": "the path's highest free energy above the separate reactants at 25 °C, in kJ/mol", "methods_and_checks": ["Each cluster is a free molecule, whose name gives the bond that breaks after a dash, or as atoms 1 and 2 of its SMILES, and one step's rate isn't a film's etch rate. The functionals' values are def2-TZVPD single points by PySCF 2.15.1, in SMD water unless another continuum is named, on B3LYP-D4's structures, which a learned potential proposed, and with B3LYP-D4's vibrations. Any CCSD(T) is Psi4 1.11's DLPNO, with MP2's correction to the basis limit and ωB97M-V's solvation. The separate reactants are the cluster alone, and the etchant with its waters, each at 1 mol/L but for water, which is pure. Every method's barrier is along the path whose top is the lowest found by ωB97M-V, though it may start from a minimum beside that path, and every method's highest free energy is on that same path, which needn't be the lowest by the other methods. These calculations missed their check against measurements. ωB97M-V's barriers are 13 kJ/mol (17%) off on average for molecules in water, and order 49 of 53 clearly different pairs rightly, but its differences are about as far off as the measured ones are large. Against films' etch rates it's 27 kJ/mol (30%) off for Si, Ge and their compounds, and 44 (54%) too low for metals' oxides. It orders only 24 of 35 clear pairs of films rightly, and wrongly makes nitride faster than silica in dilute HF, and Ge slower than Si in H₂O₂.", "The continuum alone hydrates a small ion too weakly, so with few waters the separate reactants lie too high, by tens of kJ/mol where there are none, and the levels above them are too low. The barrier can still be much higher, with so little water to carry a proton or hydrate the group that leaves.", "Water's own path also runs in such a bath, so a barrier above water's doesn't mean that this etchant slows the step."], "members": [{"member": "Si(NH₂)₃–NH₂", "ωB97M-V": 78.5, "PBE0-D3(BJ)": 79.4, "r²SCAN-D4": 72.3, "LC-ωPBE-D3(BJ)": 90.3, "CCSD(T)": 76.5, "ωB97M-V in C-PCM": 47.0}, {"member": "Si(OH)₃–NH₂", "ωB97M-V": 40.9, "PBE0-D3(BJ)": 40.8, "r²SCAN-D4": 32.6, "LC-ωPBE-D3(BJ)": 46.0, "CCSD(T)": 44.7, "ωB97M-V in C-PCM": 37.3}], "agreement": {"margin": 4.0, "all methods": {"on_each_member's_sign": {"agree": 2, "disagree": 0}, "on_each_pair's_order": {"agree": 1, "disagree": 0}}, "PBE0-D3(BJ) against ωB97M-V": {"on_each_member's_sign": {"agree": 2, "disagree": 0}, "on_each_pair's_order": {"agree": 1, "disagree": 0}, "mean_difference": 0.4, "mean_absolute_difference_as_percent_of_the_mean_size": 0.8, "mean_absolute_difference_in_changes_between_members_as_percent_of_their_mean_size": 2.7}, "r²SCAN-D4 against ωB97M-V": {"on_each_member's_sign": {"agree": 2, "disagree": 0}, "on_each_pair's_order": {"agree": 1, "disagree": 0}, "mean_difference": -7.25, "mean_absolute_difference_as_percent_of_the_mean_size": 12.1, "mean_absolute_difference_in_changes_between_members_as_percent_of_their_mean_size": 5.6}, "LC-ωPBE-D3(BJ) against ωB97M-V": {"on_each_member's_sign": {"agree": 2, "disagree": 0}, "on_each_pair's_order": {"agree": 1, "disagree": 0}, "mean_difference": 8.45, "mean_absolute_difference_as_percent_of_the_mean_size": 14.2, "mean_absolute_difference_in_changes_between_members_as_percent_of_their_mean_size": 17.8}, "CCSD(T) against ωB97M-V": {"on_each_member's_sign": {"agree": 2, "disagree": 0}, "on_each_pair's_order": {"agree": 1, "disagree": 0}, "mean_difference": 0.9, "mean_absolute_difference_as_percent_of_the_mean_size": 4.9, "mean_absolute_difference_in_changes_between_members_as_percent_of_their_mean_size": 15.4}, "ωB97M-V in C-PCM against ωB97M-V": {"on_each_member's_sign": {"agree": 2, "disagree": 0}, "on_each_pair's_order": {"agree": 1, "disagree": 0}, "mean_difference": -17.6, "mean_absolute_difference_as_percent_of_the_mean_size": 29.4, "mean_absolute_difference_in_changes_between_members_as_percent_of_their_mean_size": 74.2}}}]}